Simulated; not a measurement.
{"formula": "V12Rh3Ir", "space_group": "Pmmm", "property": "orbital make-up of the electronic states", "method": {"name": "r²SCAN, with Löwdin's projections of the states", "program": "our DFT code", "known_error": "In our tests on 61 crystals, our DFT code and VASP agreed within 0.05 eV on a centre and 1 point on a share nine times in ten, but another choice of orbitals often changes a share by 10 to 60% of itself, and typically moves a centre by 0.1 eV, or by 0.3 for an early metal's d and 0.7 for a metal's p."}, "notes": ["Our DFT code projects the states on free atoms' orbitals, made orthogonal by Löwdin's method, and our own script averages over energy, so counts and shares are approximate.", "A shell's centre is the mean energy of the middle 80% of its filled states, over all its element's atoms, and its marks are the means around their 10% and 90% points. Its count includes its share of the bonds, so a formally empty shell has one too.", "Energies are from the Fermi level, and states are counted down to −12 eV, or −17 for V 3d. A shell may have gaps between its marks, so its centre is a mean and needn't be a level. Weight in a distant band can pull a mark far out, and the centre too.", "Densities of states are of both spins, and are converged to about 5%, except beside narrow peaks and in dips. Those at the Fermi level are averaged over about 0.1 eV, so beside a steep edge they take in its tail.", "The rest of the states lies in shells that aren't named, such as most elements' outer s, or in no orbital, as between the atoms. Most metals' empty p shells aren't projected on, so their neighbours' counts and shares take in part of that weight.", "These states are calculated without spin–orbit coupling, which would split Ir 5d."], "structure": {"cell": {"a": 4.749, "b": 4.75, "c": 9.498}, "sites": [["V", "2i", 0.25, 0, 0], ["V", "2j", 0.25, 0, 0.5], ["V", "2r", 0, 0.5, 0.1246], ["V", "2r", 0, 0.5, 0.3745], ["V", "4v", 0.5, 0.25, 0.2504], ["Rh", "1f", 0.5, 0.5, 0], ["Rh", "2q", 0, 0, 0.2495], ["Ir", "1h", 0.5, 0.5, 0.5]], "relaxed_in": "r²SCAN", "starting_structure": "a guess, made by putting other elements into another crystal's structure, and relaxing or resizing it with learned potentials"}, "values": {"filled_shells": {"V 3d": {"electrons_per_atom": 3.9, "centre_eV": -1.89, "lower_mark_eV": -4.4, "upper_mark_eV": -0.6}, "Rh 4d": {"electrons_per_atom": 8.2, "centre_eV": -3.8, "lower_mark_eV": -4.7, "upper_mark_eV": -2.0}, "Ir 5d": {"electrons_per_atom": 7.8, "centre_eV": -4.1, "lower_mark_eV": -5.0, "upper_mark_eV": -2.1}}, "states_at_the_fermi_level_per_eV_per_atom": 0.5, "mean_states_per_eV_per_atom_in_ranges_from_the_fermi_level": {"−1.5 to 0 eV": 1.16, "−0.3 to 0 eV": 0.52, "0 to 0.3 eV": 0.94, "0 to 1.5 eV": 1.12}, "shares_at_the_fermi_level_percent": {"V 3d": 79, "Rh 4d": 9, "Ir 5d": 2, "the rest": 10}, "states_at_the_fermi_level_per_eV_per_atom_of_its_element": {"V 3d": 0.52, "Rh 4d": 0.24, "Ir 5d": 0.17}}, "ground_state": {"method": "r²SCAN", "program": "our DFT code", "energy_above_hull_meV_per_atom": 1, "magnetic_order": "none"}, "notes_on_the_results": {"notes": ["Within 1.5 eV of the Fermi level the density of states, per eV and atom and averaged over about 0.1 eV, is highest (2.30) at the lower end of that range. Within 1.5 eV of the Fermi level it is lowest (0.46) at −0.10 eV."]}, "run_times": {"this_property": ["Our DFT code, r²SCAN single point with density of states (16 atoms, 256 k-points, 1,372-point k-mesh for the density of states): 32 s on 16 vCPUs (AMD EPYC)."]}}